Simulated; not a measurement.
{"title": "Ru dissolved in Ti₂AlC", "series": ["Guests in Ti₂AlC, between the sites", "Guests in Ti₂AlC, on the Al site", "Guests in Ti₂AlC, on the C site", "Guests in Ti₂AlC, on the Ti site", "Ru in conducting carbides, between the sites", "Ru in conducting carbides, on a metal's site", "Ru in conducting carbides, on a non-metal's site"], "method": "Plane-wave PAW DFT in our DFT code, in a neutral periodic cell of the ideal crystal, of fixed size, at 0 K, with no zero-point energy or spin–orbit coupling. The learned potential PET-OMat-S 1.0 proposed starting structures, and gives none of the values. r²SCAN relaxed them with quicker settings: a 2×2×2 k-mesh, a smearing of 0.2 eV, coarser grids, larger cores for a host's late metals, and plane waves that fade out around 390 eV. r²SCAN's energies are single points at those structures, on a 6×6×5 mesh (interpolated from a coarser one) with that cutoff at 450 eV and a search for lower electronic and magnetic states, and are extrapolated from a smearing of 0.1 eV to none. PBEsol, RPBE and optB86b-vdW gave single points on the coarse mesh, with spin only where r²SCAN has moments and with those structures stretched to each one's own lattice, and take r²SCAN's correction for the mesh.", "definitions": "A solution energy is that of putting one guest atom in the crystal, and is positive where that costs energy. The guest comes from hexagonal close-packed Ru. A removed host atom joins its own pure element (hexagonal close-packed Ti; face-centred cubic Al; diamond), so energies for different sites aren't for one equilibrium. A relaxation volume is by how much the defect would swell the crystal at a fixed shape (which the bulk modulus also assumes), from the cell's pressure. The strain energy is roughly what that swelling would take off the solution energy, and hasn't been taken off.", "known_errors": "These solution energies haven't been checked against measurements. In tests, a final mesh 1.6 times as dense moved 9 solution energies by 0.03 eV on average (0.9% of their size, and 0.06 eV at most). Cells of twice the size moved 15 solution energies by 0.05 eV on average (1.4% of their size, and 0.19 eV at most). VASP in our DFT code's place moved 9 solution energies by 0.01 eV on average (0.3% of their size, and 0.03 eV at most).", "host": {"name": "Ti₂AlC", "structure": "layered MAX phase", "space_group": "P6_3/mmc (194)", "r²SCAN lattice constants, Å": [3.055, 3.055, 13.717], "r²SCAN bulk modulus, GPa": 147, "supercell": "128 sites, at least 12.22 Å from their images", "formation energy, eV per atom": {"r²SCAN": -0.83, "PBEsol": -0.77, "RPBE": -0.74, "optB86b-vdW": -0.77}, "r²SCAN mean Bader charges, e": {"Ti": 1.45, "Al": -0.82, "C": -2.07}}, "sites": {"on the Ti site": {"solution energy, eV": {"against pure Ti": {"r²SCAN": 1.27, "PBEsol": 1.1, "RPBE": 1.13, "optB86b-vdW": 1.15}}, "agreement": "r²SCAN, PBEsol, RPBE and optB86b-vdW put it from 1.10 to 1.27 eV, a spread of 13% of r²SCAN's value.", "in r²SCAN": {"guest's nearest atoms' distances, Å": {"C": [2.13, 2.13, 2.13]}, "guest's Bader charge, e": -0.61, "guest's Bader volume, Å³": 19.6, "guest's moment, μB": 0.0, "relaxation volume, Å³": -6.5, "those distances in the perfect crystal, Å": {"C": [2.1, 2.1, 2.1]}, "guest's distance from the site, Å": 0.03, "largest move of a host atom, Å": 0.08, "strain energy of the fixed cell, eV": 0.01, "atoms around the guest (x y z from it, Å)": "C 0.00 1.77 1.19; C -1.53 -0.88 1.19; C 1.53 -0.88 1.19; Al 1.47 0.85 -2.21; Al -1.47 0.85 -2.21; Al 0.00 -1.70 -2.21; Ti -1.52 0.88 2.32; Ti 1.52 0.88 2.32; Ti 0.00 -1.76 2.32; Ti -1.52 2.64 0.02; Ti 1.52 2.64 0.02; Ti 3.05 0.00 0.02; Ti -3.05 0.00 0.02; Ti 1.53 -2.64 0.02; Ti -1.53 -2.64 0.02"}}, "on the Al site": {"solution energy, eV": {"against pure Al": {"r²SCAN": 1.34, "PBEsol": 1.49, "RPBE": 1.33, "optB86b-vdW": 1.39}}, "agreement": "r²SCAN, PBEsol, RPBE and optB86b-vdW put it from 1.33 to 1.49 eV, a spread of 12% of r²SCAN's value.", "in r²SCAN": {"guest's nearest atoms' distances, Å": {"Ti": [2.83, 2.83, 2.85, 2.85, 2.85, 2.85], "Al": [2.97, 2.97, 2.98, 2.99, 3.01, 3.01]}, "guest's Bader charge, e": -1.89, "guest's Bader volume, Å³": 26.9, "guest's moment, μB": 0.12, "relaxation volume, Å³": -5.4, "those distances in the perfect crystal, Å": {"Ti": [2.89, 2.89, 2.89, 2.89, 2.89, 2.89], "Al": [3.05, 3.05, 3.05, 3.05, 3.05, 3.05]}, "guest's distance from the site, Å": 0.02, "largest move of a host atom, Å": 0.07, "strain energy of the fixed cell, eV": 0.01, "atoms around the guest (x y z from it, Å)": "Ti 0.00 1.71 2.25; Ti 0.00 1.71 -2.25; Ti 1.50 -0.89 2.25; Ti -1.50 -0.89 2.25; Ti 1.50 -0.89 -2.26; Ti -1.50 -0.89 -2.26; Al 1.52 2.55 0.00; Al -1.52 2.55 0.00; Al 2.98 0.00 0.00; Al -2.99 0.00 0.00; Al 1.47 -2.62 0.00; Al -1.47 -2.62 0.00"}}, "on the C site": {"solution energy, eV": {"against pure C": {"r²SCAN": 5.88, "PBEsol": 5.71, "RPBE": 5.49, "optB86b-vdW": 5.64}}, "agreement": "r²SCAN, PBEsol, RPBE and optB86b-vdW put it from 5.49 to 5.88 eV, a spread of 7% of r²SCAN's value.", "in r²SCAN": {"guest's nearest atoms' distances, Å": {"Ti": [2.22, 2.31, 2.31, 2.55, 2.55, 2.86], "C": [2.3, 2.3]}, "guest's Bader charge, e": -1.33, "guest's Bader volume, Å³": 19.7, "guest's moment, μB": 0.0, "relaxation volume, Å³": 12.6, "those distances in the perfect crystal, Å": {"Ti": [2.1, 2.1, 2.1, 2.1, 2.1, 2.1]}, "guest's distance from the site, Å": 0.84, "largest move of a host atom, Å": 0.85, "strain energy of the fixed cell, eV": 0.04, "atoms around the guest (x y z from it, Å)": "Ti 0.00 1.36 1.76; C -1.49 1.76 -0.05; C 1.49 1.76 -0.05; Ti 1.75 0.04 -1.50; Ti -1.75 0.04 -1.50; Ti 1.59 -1.72 1.01; Ti -1.59 -1.72 1.01; Ti 0.00 -2.56 -1.28; Ti 0.00 2.65 -1.21; C 3.11 -0.85 -0.16; C -3.11 -0.85 -0.16; Ti 3.03 0.90 1.02; Ti -3.03 0.90 1.02"}}, "added, as an interstitial": {"solution energy, eV": {"r²SCAN": 0.51, "PBEsol": 0.72, "RPBE": 0.62, "optB86b-vdW": 0.61}, "agreement": "r²SCAN, PBEsol, RPBE and optB86b-vdW put it from 0.51 to 0.72 eV, a spread of 41% of r²SCAN's value.", "in r²SCAN": {"form": "The guest lies off the sites, 1.08 Å from the nearest. Empty or shared site: Al (1.1 Å from the guest). An atom of Al lies off the sites, 2.33 Å from the guest.", "guest's nearest atoms' distances, Å": {"Al": [2.33, 2.4, 2.54, 2.83], "Ti": [2.6, 2.6, 2.87, 2.87]}, "guest's moment, μB": 0.0, "relaxation volume, Å³": 8.8, "atoms around the guest (x y z from it, Å)": "Al 1.50 -1.78 0.00; Al -1.46 1.90 0.00; Al 1.86 1.72 0.00; Ti -1.27 -0.15 2.27; Ti -1.27 -0.15 -2.27; Al -2.65 -1.00 0.00; Ti 1.79 -0.14 2.24; Ti 1.79 -0.14 -2.24; Ti 0.25 2.46 2.26; Ti 0.26 2.46 -2.27", "strain energy of the fixed cell, eV": 0.02}}}, "run_times": ["r²SCAN relaxation of the perfect supercell, in our DFT code (128 atoms): 74 s on 16 vCPUs (AMD EPYC).", "r²SCAN single points at the full cutoff, on the fine mesh with a search for lower electronic states, and on the coarse mesh, in our DFT code, 8 runs (128 to 129 atoms): 390 to 998 s each on 32 vCPUs (AMD EPYC, Intel Xeon).", "single points in PBEsol, RPBE, optB86b-vdW, in our DFT code, 5 runs (128 to 129 atoms): 131 to 1,944 s each on 8 vCPUs (AMD EPYC).", "relaxations of a reference crystal or molecule in each functional, in our DFT code, 10 runs (1 to 8 atoms): 5 to 40 s each on 8 vCPUs (AMD EPYC).", "a search for single sites' forms with the learned potential PET-OMat-S 1.0, which only proposes structures, 3 runs (128 atoms): 71 to 94 s each on 4 vCPUs (AMD EPYC, Intel Xeon).", "r²SCAN relaxations of one site, in our DFT code, 3 runs (128 atoms): 311 to 425 s each on 8 vCPUs (AMD EPYC).", "a search for forms and paths with the learned potential PET-OMat-S 1.0, which only proposes structures (129 atoms): 2,029 s on 8 vCPUs (AMD EPYC).", "a stretch of the search for the lowest path, which is many r²SCAN relaxations and elastic bands, in our DFT code, 2 runs (129 atoms): 2,193 to 3,062 s each on 16 vCPUs (AMD EPYC).", "single points in HSE06, in our DFT code (129 atoms): 108 s on one H200."]}